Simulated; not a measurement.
{"formula": "La4Mg7Sn6", "space_group": "C2/m", "property": "orbital make-up of the electronic states", "method": {"name": "r²SCAN, with Löwdin's projections of the states", "program": "our DFT code", "known_error": "In our tests on 61 crystals, our DFT code and VASP agreed within 0.05 eV on a centre and 1 point on a share nine times in ten, but another choice of orbitals often changes a share by 10 to 60% of itself, and typically moves a centre by 0.1 eV, or by 0.3 for an early metal's d and 0.7 for a metal's p."}, "notes": ["Our DFT code projects the states on free atoms' orbitals, made orthogonal by Löwdin's method, and our own script averages over energy, so counts and shares are approximate.", "A shell's centre is the mean energy of the middle 80% of its filled states, over all its element's atoms, and its marks are the means around their 10% and 90% points. Its count includes its share of the bonds, so a formally empty shell has one too.", "Energies are from the Fermi level, and states are counted down to −12 eV, or −17 for La 5d, Sn 5s and Sn 5p. A shell may have gaps between its marks, so its centre is a mean and needn't be a level. Weight in a distant band can pull a mark far out, and the centre too.", "Densities of states are of both spins, and are converged to about 5%, except beside narrow peaks and in dips. Those at the Fermi level are averaged over about 0.1 eV, so beside a steep edge they take in its tail.", "The rest of the states lies in shells that aren't named, such as most elements' outer s, or in no orbital, as between the atoms. Most metals' empty p shells aren't projected on, so their neighbours' counts and shares take in part of that weight.", "The d shell of La is wide enough to take in part of the neighbours' states, so its weight in the filled states and at the Fermi level can be too high.", "The f shell of La is empty in the free atom, so its count is mixed in from other states, and its weight in the filled states and at the Fermi level depends much on the projection.", "These states are calculated without spin–orbit coupling, which would split Sn 5p."], "caution": "The crystal's structure or ground state is in some doubt; see the notes after the results.", "values": {"filled_shells": {"La 5d": {"electrons_per_atom": 2.3, "centre_eV": -2.09, "lower_mark_eV": -6.1, "upper_mark_eV": -0.4}, "La 4f": {"electrons_per_atom": 0.1, "centre_eV": -1.41, "lower_mark_eV": -3.8, "upper_mark_eV": -0.2}, "Sn 5s": {"electrons_per_atom": 1.5, "centre_eV": -7.66, "lower_mark_eV": -8.4, "upper_mark_eV": -5.2}, "Sn 5p": {"electrons_per_atom": 3.7, "centre_eV": -2.24, "lower_mark_eV": -4.1, "upper_mark_eV": -1.1}}, "states_at_the_fermi_level_per_eV_per_atom": 0.39, "mean_states_per_eV_per_atom_in_ranges_from_the_fermi_level": {"−1.5 to 0 eV": 0.4, "−0.3 to 0 eV": 0.31, "0 to 0.3 eV": 0.39, "0 to 1.5 eV": 0.66}, "shares_at_the_fermi_level_percent": {"La 5d": 59, "Sn 5p": 18, "La 4f": 5, "Sn 5s": 1, "the rest": 18}, "states_at_the_fermi_level_per_eV_per_atom_of_its_element": {"La 5d": 0.98, "La 4f": 0.084, "Sn 5s": 0.013, "Sn 5p": 0.2}}, "structure": {"cell": {"a": 17.7, "b": 4.745, "c": 13.227, "beta": 122.32}, "sites": [["La", "4i", 0.1262, 0, 0.3382], ["La", "4i", 0.234, 0, 0.1152], ["Mg", "2a", 0, 0, 0], ["Mg", "4i", 0.1897, 0, 0.6578], ["Mg", "4i", 0.4356, 0, 0.1015], ["Mg", "4i", 0.4596, 0, 0.3608], ["Sn", "4i", 0.1071, 0, 0.8099], ["Sn", "4i", 0.3502, 0, 0.4719], ["Sn", "4i", 0.3816, 0, 0.8484]], "relaxed_in": "r²SCAN", "starting_structure": "a guess, made by putting other elements into another crystal's structure, and relaxing or resizing it with learned potentials"}, "ground_state": {"method": "r²SCAN", "program": "our DFT code", "energy_above_hull_meV_per_atom": 0, "magnetic_order": "ferromagnetic", "kind_of_order_is_decided_in_this_method": false}, "notes_on_the_results": {"notes": ["Within 1.5 eV of the Fermi level the density of states, per eV and atom and averaged over about 0.1 eV, is highest (1.91) at the upper end of that range. Within 1.5 eV of the Fermi level it is lowest (0.17) at −0.50 eV.", "The remaining notes are on the crystal's structure and ground state.", "The magnetic order is undecided, since the lowest states are too close to rank with confidence. DFT often gives a metal weak moments that the real one lacks, so this one's may not be real."]}, "run_times": {"this_property": ["Our DFT code, r²SCAN single point with density of states (17 atoms, 8×8×8 k-mesh, 15×15×15 k-mesh for the density of states, spin-polarised): 14 min on 16 vCPUs (AMD EPYC)."]}}